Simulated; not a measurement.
{"formula": "Sc3NiPt2Sn3", "space_group": "P-62m", "property": "Bader charges", "method": {"name": "r²SCAN, with Bader's analysis of the density", "program": "our DFT code", "known_error": "In our tests on over 100 crystals, our DFT code's and VASP's mean charges of an element differed by 0.01 e in the median, and by about 0.3 e at most, in perchlorates, where our DFT code's match a calculation with all the electrons."}, "notes": ["A Bader charge is not an oxidation state: in a salt it's usually smaller, and in an alloy it also counts how the atoms share the space.", "Our own script averages the atoms' charges, and gives any maximum of the density on a bond between two like atoms of a non-metal or metalloid to those atoms.", "Electrons between the atoms, as in an electride, count as an atom's unless the density has a maximum there.", "The values leave out spin–orbit coupling."], "structure": {"cell": {"a": 7.379, "c": 3.565}, "sites": [["Sc", "3f", 0.3952, 0, 0], ["Ni", "1a", 0, 0, 0], ["Pt", "2d", "1/3", "2/3", 0.5], ["Sn", "3g", 0.7398, 0, 0.5]], "relaxed_in": "r²SCAN", "starting_structure": "a guess, made by putting other elements into another crystal's structure, and relaxing or resizing it with learned potentials"}, "values": {"mean_charges_e": {"Sc": 1.62, "Ni": -0.87, "Pt": -1.85, "Sn": -0.1}, "mean_basin_volumes_Å3": {"Sc": 11.0, "Ni": 15.8, "Pt": 26.8, "Sn": 21.9}}, "ground_state": {"method": "r²SCAN", "program": "our DFT code", "energy_above_hull_meV_per_atom": 0, "magnetic_order": "none"}, "run_times": {"this_property": ["Our DFT code, r²SCAN single point with Bader charges (9 atoms, 686 k-points): 51 s on 4 vCPUs (AMD EPYC)."]}}